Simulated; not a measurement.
{"series": "The (112) films of NbP (TaAs type) whose faces are the two unlike sides of one cut, with the upper ending in Nb, with Cl on the upper face", "what_changes": "the thickness", "about": "These values are gathered from the members' own records, and the series may have further members that aren't given here. A pair of members is compared in the methods that have both. The methods disagree on it if two put it in opposite orders, each by more than any stated margin, and it's otherwise too close to tell if one is within that margin. Signs are counted likewise. A percentage is null where the mean size is within the margin. Agreement between methods doesn't show that they're right.", "quantities": [{"quantity": "the ballistic conductance per area along [1-10], in 1/(fΩ m²)", "methods_and_checks": ["Plane-wave DFT in VASP, for perfect, free-standing cuts through the crystal, relaxed in r²SCAN, and scaled to each other method's lattice. The cover has one atom in each repeat of the bare film, or 3.4 per nm². It's perfectly ordered, so it changes the bands but scatters nothing. Its atoms lie 4.7 Å apart, in rows that are 6.2 Å apart and run at 0° to [1-10] and 90° to [11-1]. PBEsol+SOC has spin–orbit coupling. Sizes are nominal. The ballistic conductance counts the open channels at 300 K, and isn't a resistivity. It hasn't been checked against measurements."], "members": [{"member": "0.66 nm, of Nb6ClP6", "note": "It has moments in r²SCAN, unlike the bulk in these runs. r²SCAN tends to overestimate a metal's moments, so they may be too large or spurious. The methods differ by over half on the largest moment, which is part of their spread.", "r²SCAN": 0.254, "PBEsol": 0.332, "RPBE": 0.323, "PBEsol+SOC": 0.329}, {"member": "1.09 nm, of Nb10ClP10", "note": "It has moments in r²SCAN, unlike the bulk in these runs. r²SCAN tends to overestimate a metal's moments, so they may be too large or spurious. The methods differ by over half on the largest moment, which is part of their spread.", "r²SCAN": 0.18, "PBEsol": 0.213, "RPBE": 0.199, "PBEsol+SOC": 0.213}], "agreement": {"margin": 0.002, "all methods": {"on_each_member's_sign": {"agree": 2, "disagree": 0}, "on_each_pair's_order": {"agree": 1, "disagree": 0}}, "PBEsol against r²SCAN": {"on_each_member's_sign": {"agree": 2, "disagree": 0}, "on_each_pair's_order": {"agree": 1, "disagree": 0}, "mean_difference": 0.0555, "mean_absolute_difference_as_percent_of_the_mean_size": 25.6, "mean_absolute_difference_in_changes_between_members_as_percent_of_their_mean_size": 60.8}, "RPBE against r²SCAN": {"on_each_member's_sign": {"agree": 2, "disagree": 0}, "on_each_pair's_order": {"agree": 1, "disagree": 0}, "mean_difference": 0.044, "mean_absolute_difference_as_percent_of_the_mean_size": 20.3, "mean_absolute_difference_in_changes_between_members_as_percent_of_their_mean_size": 67.6}, "PBEsol+SOC against r²SCAN": {"on_each_member's_sign": {"agree": 2, "disagree": 0}, "on_each_pair's_order": {"agree": 1, "disagree": 0}, "mean_difference": 0.054, "mean_absolute_difference_as_percent_of_the_mean_size": 24.9, "mean_absolute_difference_in_changes_between_members_as_percent_of_their_mean_size": 56.8}}}, {"quantity": "the ballistic conductance per area along [11-1], in 1/(fΩ m²)", "methods_and_checks": ["Plane-wave DFT in VASP, for perfect, free-standing cuts through the crystal, relaxed in r²SCAN, and scaled to each other method's lattice. The cover has one atom in each repeat of the bare film, or 3.4 per nm². It's perfectly ordered, so it changes the bands but scatters nothing. Its atoms lie 4.7 Å apart, in rows that are 6.2 Å apart and run at 0° to [1-10] and 90° to [11-1]. PBEsol+SOC has spin–orbit coupling. Sizes are nominal. The ballistic conductance counts the open channels at 300 K, and isn't a resistivity. It hasn't been checked against measurements."], "members": [{"member": "0.66 nm, of Nb6ClP6", "note": "It has moments in r²SCAN, unlike the bulk in these runs. r²SCAN tends to overestimate a metal's moments, so they may be too large or spurious. The methods differ by over half on the largest moment, which is part of their spread.", "r²SCAN": 0.202, "PBEsol": 0.282, "RPBE": 0.258, "PBEsol+SOC": 0.275}, {"member": "1.09 nm, of Nb10ClP10", "note": "It has moments in r²SCAN, unlike the bulk in these runs. r²SCAN tends to overestimate a metal's moments, so they may be too large or spurious. The methods differ by over half on the largest moment, which is part of their spread.", "r²SCAN": 0.156, "PBEsol": 0.195, "RPBE": 0.165, "PBEsol+SOC": 0.194}], "agreement": {"margin": 0.001, "all methods": {"on_each_member's_sign": {"agree": 2, "disagree": 0}, "on_each_pair's_order": {"agree": 1, "disagree": 0}}, "PBEsol against r²SCAN": {"on_each_member's_sign": {"agree": 2, "disagree": 0}, "on_each_pair's_order": {"agree": 1, "disagree": 0}, "mean_difference": 0.0595, "mean_absolute_difference_as_percent_of_the_mean_size": 33.2, "mean_absolute_difference_in_changes_between_members_as_percent_of_their_mean_size": 89.1}, "RPBE against r²SCAN": {"on_each_member's_sign": {"agree": 2, "disagree": 0}, "on_each_pair's_order": {"agree": 1, "disagree": 0}, "mean_difference": 0.0325, "mean_absolute_difference_as_percent_of_the_mean_size": 18.2, "mean_absolute_difference_in_changes_between_members_as_percent_of_their_mean_size": 102.2}, "PBEsol+SOC against r²SCAN": {"on_each_member's_sign": {"agree": 2, "disagree": 0}, "on_each_pair's_order": {"agree": 1, "disagree": 0}, "mean_difference": 0.0555, "mean_absolute_difference_as_percent_of_the_mean_size": 31.0, "mean_absolute_difference_in_changes_between_members_as_percent_of_their_mean_size": 76.1}}}, {"quantity": "the adsorption energy over half a molecule, in eV", "methods_and_checks": ["Plane-wave DFT in VASP, for perfect, free-standing cuts through the crystal, relaxed in r²SCAN, and scaled to each other method's lattice. The cover has one atom in each repeat of the bare film, or 3.4 per nm². It's perfectly ordered, so it changes the bands but scatters nothing. Its atoms lie 4.7 Å apart, in rows that are 6.2 Å apart and run at 0° to [1-10] and 90° to [11-1]. PBEsol+SOC has spin–orbit coupling. Sizes are nominal. The ballistic conductance counts the open channels at 300 K, and isn't a resistivity. It hasn't been checked against measurements."], "members": [{"member": "0.66 nm, of Nb6ClP6", "note": "It has moments in r²SCAN, unlike the bulk in these runs. r²SCAN tends to overestimate a metal's moments, so they may be too large or spurious. The methods differ by over half on the largest moment, which is part of their spread.", "r²SCAN": -3.3, "PBEsol": -3.27, "RPBE": -2.87}, {"member": "1.09 nm, of Nb10ClP10", "note": "It has moments in r²SCAN, unlike the bulk in these runs. r²SCAN tends to overestimate a metal's moments, so they may be too large or spurious. The methods differ by over half on the largest moment, which is part of their spread.", "r²SCAN": -3.32, "PBEsol": -3.19, "RPBE": -2.82}], "agreement": {"margin": 0.03, "all methods": {"on_each_member's_sign": {"agree": 2, "disagree": 0}, "on_each_pair's_order": {"agree": 0, "disagree": 0, "too_close_to_tell": 1}}, "PBEsol against r²SCAN": {"on_each_member's_sign": {"agree": 2, "disagree": 0}, "on_each_pair's_order": {"agree": 0, "disagree": 0, "too_close_to_tell": 1}, "mean_difference": 0.08, "mean_absolute_difference_as_percent_of_the_mean_size": 2.4, "mean_absolute_difference_in_changes_between_members_as_percent_of_their_mean_size": null}, "RPBE against r²SCAN": {"on_each_member's_sign": {"agree": 2, "disagree": 0}, "on_each_pair's_order": {"agree": 0, "disagree": 0, "too_close_to_tell": 1}, "mean_difference": 0.465, "mean_absolute_difference_as_percent_of_the_mean_size": 14.0, "mean_absolute_difference_in_changes_between_members_as_percent_of_their_mean_size": null}}}]}